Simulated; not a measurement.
{"series": "Thermal ALD on C54-TiSi₂(111) with SiHCl3 and then H2", "what_changes": "the metal's precursor", "about": "These values are gathered from the members' own records, and the series may have further members that aren't given here. A pair of members is compared in the methods that have both. The methods disagree on it if two put it in opposite orders, each by more than any stated margin, and it's otherwise too close to tell if one is within that margin. Signs are counted likewise. A percentage is null where the mean size is within the margin. Agreement between methods doesn't show that they're right.", "quantities": [{"quantity": "the lowest temperature at which the precursor by itself goes on depositing its metal, or a carbide, nitride, oxide or phosphide of it, in K", "methods_and_checks": ["Our own mean-field simulations of thermal ALD on one face of the film, every 25 °C from 50 to 650 °C, with rate constants from plane-wave DFT: rev-vdW-DF2's structures and vibrations, and each functional's single points. Doses are 10 Pa of the precursor for 2 s and 100 Pa of each co-reactant for 10 s. optB88-vdW is close kin to rev-vdW-DF2, and RPBE has no dispersion, which can give a molecule a false barrier to landing. The model has only the film's own surface and buries free carbon only where a quantity says so, so it can miss the decomposition that ends a real window. It assumes that by-products never return, so that an uphill cycle can run, that a dose of Si or B limits itself, and that just one layer of a compound film can react in a cycle, and mixes freely. It also assumes that H and a co-reactant's own species don't crowd the precursor's, though in DFT's layers they do. Many windows rest on that, so a note gives rev-vdW-DF2's value with shared crowding where it differs. Each cycle has its own list of steps, whose choice can change a carbon-bearing precursor's growth hundreds of times, and decide whether there is any. A full layer can jam, since a step's products need their whole size in it, which can give a false lack of growth. Growth can be very sensitive to those sizes: making one residue 7% smaller cut one cycle's a hundredfold, and giving fragments that differ only in H their own sizes, in place of one, moved some onsets by over 200 K, in several functionals alike. Growth counts as the film's where it's near its composition, the precursor doesn't go on depositing with its residues, and no one foreign solid stays favoured, with over one atom a nm² of its foreign elements on the face, through all the doses (in unlimited growth, the precursor's) of the last cycle, or of most of the last ones where they swing. One usually is after some dose, so a real film may be impure. Growth doesn't count as self-limited where a longer dose of the precursor, or of a co-reactant with Al or Zn, was found to raise the deposit steeply, to several layers. All four functionals put every checked deposition from a halide, a carbonyl or RuO4 too far uphill, by about half of its enthalpy's mean size, so a lack of growth, or etching, may be false even where they agree. This model missed our pass mark against published processes (70% of each outcome right, and temperatures within 50 K, better than guessing their median and 75% in order). So did an earlier version, whose cases guided its changes. It ran at its own doses, on flat faces, and is fitted to no case, but wasn't built blind to any. Growth counted, self-limited or not, at any temperature that the paper tried, unless one foreign solid stayed favoured. The figures are rev-vdW-DF2's. Its new cases are too few for a pass. Of 6 processes that grew the metal, it grew it in 3, but all of those are just old cases with one more dose. In 6 that grew an oxide or a nitride, it grew no metal, but nothing else either. For 7 precursors, its temperatures of decomposition were a mean 219 K from the published ones (42% of the absolute temperature; +162 K with its sign), or 120 K (23%; +40 K) if their carbon can become graphite, against 85 K for guessing their median. Many of the published ones are only upper bounds, and one is disputed. On the old cases, which are no test of the changes, it grew the metal in 19 of the 24 that did (RPBE in 4, and rev-vdW-DF2 in 2 if every adsorbate crowds every other), and wrongly in 3 of the 11 that didn't. It was off by 78 K (16%; +58 K) in 18 lowest reported temperatures of growth, against 47 K for guessing, and by 267 K (50%; +255 K) in 8 of decomposition, or 126 K (24%; +37 K) with graphite, against 86 K. Temperatures outside 50 to 650 °C count as those ends, and without graphite 9 of the 15 precursors didn't decompose below 650 °C. Most of the processes that grew the metal burn the ligands of Ru, Rh or Ir, and none confirms the model's growth from a chloride, or of a silicide or an aluminide. The model also missed our pass mark on published processes for Co, Cu, Ni, Pt, W and four nitrides, with no silicide or aluminide among them. They were listed beforehand, but the model was then changed after runs on closely related cycles, and a few weren't calculated. In rev-vdW-DF2 it grew the metal in 13 of 15 that did (7 if every adsorbate crowds every other, and 4 in RPBE), though two of those were only a Cu precursor's own decomposition. The count stayed at 13 until more of nitrogen's steps were added, which made it 14, but that came after these results had been seen, so the gain is no test. It grew the metal in just 2 of 12 more that had been set aside as poorer tests. It grew a conducting nitride in 2 of 10 that did, and only from 450 °C. Of 28 that gave an oxide, another nitride or nothing, it wrongly grew the conductor in 11 (4 with that crowding), and nothing in 14. With O₂ or O₃ as the only co-reactant, all 12 processes of Co, Cu, Ni and W really gave oxides, but it gave the metal in 7. It was off by a mean 122 K (23% of the absolute temperature; +89 K with its sign) in 11 lowest reported temperatures of growth, most of all on the nitrides, against 79 K for guessing their median. In 11 temperatures of decomposition, many only bounds and none on Cu or Ni, it was off by 264 K (51%; +264 K), or 135 K (26%; +84 K) with graphite, against 66 K. Those figures count as 650 °C the 2 that didn't grow below that, and the 7 that didn't decompose (1 with graphite)."], "members": [{"member": "Ti(C6H6)2", "note": "No temperature can be given in rev-vdW-DF2, r²SCAN+rVV10, optB88-vdW and RPBE. The precursor's carbon has no sink in the model's main runs, so any that stays shuts the face, and limits the growth by assumption. A lack of deposition by the precursor alone, or a window's upper end, is therefore no sign that it's stable. In the other limit, if its carbon can also become graphite with no barrier, which may be too easy, the precursor alone first goes on depositing at 425 °C in rev-vdW-DF2. Only bare C atoms and chains become graphite, so any other fragments can jam the face, and delay that by over 100 K. Near or below the simulated amounts of C*, DFT's layers rebuild the face or react, so their saturation is unsure, and a real face may go on reacting."}, {"member": "Ti(CH3)2Cp2", "note": "No temperature can be given in rev-vdW-DF2, r²SCAN+rVV10, optB88-vdW and RPBE. The precursor's carbon has no sink in the model's main runs, so any that stays shuts the face, and limits the growth by assumption. A lack of deposition by the precursor alone, or a window's upper end, is therefore no sign that it's stable. In the other limit, if its carbon can also become graphite with no barrier, which may be too easy, the precursor alone first goes on depositing at 475 °C in rev-vdW-DF2. Only bare C atoms and chains become graphite, so any other fragments can jam the face, and delay that by over 100 K."}, {"member": "Ti(CH3)Cl3", "note": "No temperature can be given in rev-vdW-DF2, r²SCAN+rVV10, optB88-vdW and RPBE. The precursor's carbon has no sink in the model's main runs, so any that stays shuts the face, and limits the growth by assumption. A lack of deposition by the precursor alone, or a window's upper end, is therefore no sign that it's stable. In the other limit, if its carbon can also become graphite with no barrier, which may be too easy, the precursor alone first goes on depositing at 200 °C in rev-vdW-DF2. Only bare C atoms and chains become graphite, so any other fragments can jam the face, and delay that by over 100 K. Near or below the simulated amounts of C*, DFT's layers rebuild the face or react, so their saturation is unsure, and a real face may go on reacting."}, {"member": "Ti(CH3CH(CH3)O)4", "note": "No temperature can be given in rev-vdW-DF2, r²SCAN+rVV10, optB88-vdW and RPBE. The precursor's carbon has no sink in the model's main runs, so any that stays shuts the face, and limits the growth by assumption. A lack of deposition by the precursor alone, or a window's upper end, is therefore no sign that it's stable. In the other limit, if its carbon can also become graphite with no barrier, which may be too easy, the precursor alone first goes on depositing at 650 °C in rev-vdW-DF2. Only bare C atoms and chains become graphite, so any other fragments can jam the face, and delay that by over 100 K. Near or below the simulated amounts of O*, DFT's layers rebuild the face or react, so their saturation is unsure, and a real face may go on reacting."}, {"member": "Ti(N(CH3)2)2Cl2", "note": "No temperature can be given in RPBE. Any metal from the precursor by itself grows at this compound face's rates, though it would soon cover the face, so such growth may be false. The precursor's carbon has no sink in the model's main runs, so any that stays shuts the face, and limits the growth by assumption. A lack of deposition by the precursor alone, or a window's upper end, is therefore no sign that it's stable. In the other limit, if its carbon can also become graphite with no barrier, which may be too easy, the precursor alone first goes on depositing at 225 °C in rev-vdW-DF2. Only bare C atoms and chains become graphite, so any other fragments can jam the face, and delay that by over 100 K. Near or below the simulated amounts of N*, DFT's layers rebuild the face or react, so their saturation is unsure, and a real face may go on reacting.", "rev-vdW-DF2": 523.0, "r²SCAN+rVV10": 573.0, "optB88-vdW": 548.0}, {"member": "Ti(N(CH3)2)3Cp", "note": "No temperature can be given in rev-vdW-DF2, r²SCAN+rVV10, optB88-vdW and RPBE. The precursor's carbon has no sink in the model's main runs, so any that stays shuts the face, and limits the growth by assumption. A lack of deposition by the precursor alone, or a window's upper end, is therefore no sign that it's stable. In the other limit, if its carbon can also become graphite with no barrier, which may be too easy, the precursor alone first goes on depositing at 575 °C in rev-vdW-DF2. Only bare C atoms and chains become graphite, so any other fragments can jam the face, and delay that by over 100 K."}, {"member": "Ti(N(CH3)2)4", "note": "No temperature can be given in RPBE. With shared crowding, 448 K. Any metal from the precursor by itself grows at this compound face's rates, though it would soon cover the face, so such growth may be false. The precursor's carbon has no sink in the model's main runs, so any that stays shuts the face, and limits the growth by assumption. A lack of deposition by the precursor alone, or a window's upper end, is therefore no sign that it's stable. In the other limit, if its carbon can also become graphite with no barrier, which may be too easy, the precursor alone first goes on depositing at 150 °C in rev-vdW-DF2. Only bare C atoms and chains become graphite, so any other fragments can jam the face, and delay that by over 100 K. Near or below the simulated amounts of N*, DFT's layers rebuild the face or react, so their saturation is unsure, and a real face may go on reacting.", "rev-vdW-DF2": 523.0, "r²SCAN+rVV10": 523.0}, {"member": "TiBr4"}, {"member": "TiCl4", "note": "In optB88-vdW the equations couldn't be integrated at some temperatures up to 400 °C, which count as giving no growth. Near or below the simulated amounts of Cl*, DFT's layers rebuild the face or react, so their saturation is unsure, and a real face may go on reacting."}, {"member": "TiCpCl3", "note": "No temperature can be given in rev-vdW-DF2, r²SCAN+rVV10, optB88-vdW and RPBE. The precursor's carbon has no sink in the model's main runs, so any that stays shuts the face, and limits the growth by assumption. A lack of deposition by the precursor alone, or a window's upper end, is therefore no sign that it's stable. In the other limit, if its carbon can also become graphite with no barrier, which may be too easy, the precursor alone first goes on depositing at 475 °C in rev-vdW-DF2. Only bare C atoms and chains become graphite, so any other fragments can jam the face, and delay that by over 100 K."}, {"member": "TiF4", "note": "TiF3 leaves as fast as its vapour pressure in the model allows at 375 to 400 °C in r²SCAN+rVV10; 325 to 350 °C in optB88-vdW. That rate is an upper bound, and the pressure can be several powers of ten off, so any etching, onset or end of growth there is unsure."}, {"member": "TiI4"}]}, {"quantity": "the lowest temperature at which one dose of the precursor by itself leaves a C atom a nm² in broken ligands, in K", "methods_and_checks": ["Our own mean-field simulations of thermal ALD on one face of the film, every 25 °C from 50 to 650 °C, with rate constants from plane-wave DFT: rev-vdW-DF2's structures and vibrations, and each functional's single points. Doses are 10 Pa of the precursor for 2 s and 100 Pa of each co-reactant for 10 s. optB88-vdW is close kin to rev-vdW-DF2, and RPBE has no dispersion, which can give a molecule a false barrier to landing. The model has only the film's own surface and buries free carbon only where a quantity says so, so it can miss the decomposition that ends a real window. It assumes that by-products never return, so that an uphill cycle can run, that a dose of Si or B limits itself, and that just one layer of a compound film can react in a cycle, and mixes freely. It also assumes that H and a co-reactant's own species don't crowd the precursor's, though in DFT's layers they do. Many windows rest on that, so a note gives rev-vdW-DF2's value with shared crowding where it differs. Each cycle has its own list of steps, whose choice can change a carbon-bearing precursor's growth hundreds of times, and decide whether there is any. A full layer can jam, since a step's products need their whole size in it, which can give a false lack of growth. Growth can be very sensitive to those sizes: making one residue 7% smaller cut one cycle's a hundredfold, and giving fragments that differ only in H their own sizes, in place of one, moved some onsets by over 200 K, in several functionals alike. Growth counts as the film's where it's near its composition, the precursor doesn't go on depositing with its residues, and no one foreign solid stays favoured, with over one atom a nm² of its foreign elements on the face, through all the doses (in unlimited growth, the precursor's) of the last cycle, or of most of the last ones where they swing. One usually is after some dose, so a real film may be impure. Growth doesn't count as self-limited where a longer dose of the precursor, or of a co-reactant with Al or Zn, was found to raise the deposit steeply, to several layers. All four functionals put every checked deposition from a halide, a carbonyl or RuO4 too far uphill, by about half of its enthalpy's mean size, so a lack of growth, or etching, may be false even where they agree. This model missed our pass mark against published processes (70% of each outcome right, and temperatures within 50 K, better than guessing their median and 75% in order). So did an earlier version, whose cases guided its changes. It ran at its own doses, on flat faces, and is fitted to no case, but wasn't built blind to any. Growth counted, self-limited or not, at any temperature that the paper tried, unless one foreign solid stayed favoured. The figures are rev-vdW-DF2's. Its new cases are too few for a pass. Of 6 processes that grew the metal, it grew it in 3, but all of those are just old cases with one more dose. In 6 that grew an oxide or a nitride, it grew no metal, but nothing else either. For 7 precursors, its temperatures of decomposition were a mean 219 K from the published ones (42% of the absolute temperature; +162 K with its sign), or 120 K (23%; +40 K) if their carbon can become graphite, against 85 K for guessing their median. Many of the published ones are only upper bounds, and one is disputed. On the old cases, which are no test of the changes, it grew the metal in 19 of the 24 that did (RPBE in 4, and rev-vdW-DF2 in 2 if every adsorbate crowds every other), and wrongly in 3 of the 11 that didn't. It was off by 78 K (16%; +58 K) in 18 lowest reported temperatures of growth, against 47 K for guessing, and by 267 K (50%; +255 K) in 8 of decomposition, or 126 K (24%; +37 K) with graphite, against 86 K. Temperatures outside 50 to 650 °C count as those ends, and without graphite 9 of the 15 precursors didn't decompose below 650 °C. Most of the processes that grew the metal burn the ligands of Ru, Rh or Ir, and none confirms the model's growth from a chloride, or of a silicide or an aluminide. The model also missed our pass mark on published processes for Co, Cu, Ni, Pt, W and four nitrides, with no silicide or aluminide among them. They were listed beforehand, but the model was then changed after runs on closely related cycles, and a few weren't calculated. In rev-vdW-DF2 it grew the metal in 13 of 15 that did (7 if every adsorbate crowds every other, and 4 in RPBE), though two of those were only a Cu precursor's own decomposition. The count stayed at 13 until more of nitrogen's steps were added, which made it 14, but that came after these results had been seen, so the gain is no test. It grew the metal in just 2 of 12 more that had been set aside as poorer tests. It grew a conducting nitride in 2 of 10 that did, and only from 450 °C. Of 28 that gave an oxide, another nitride or nothing, it wrongly grew the conductor in 11 (4 with that crowding), and nothing in 14. With O₂ or O₃ as the only co-reactant, all 12 processes of Co, Cu, Ni and W really gave oxides, but it gave the metal in 7. It was off by a mean 122 K (23% of the absolute temperature; +89 K with its sign) in 11 lowest reported temperatures of growth, most of all on the nitrides, against 79 K for guessing their median. In 11 temperatures of decomposition, many only bounds and none on Cu or Ni, it was off by 264 K (51%; +264 K), or 135 K (26%; +84 K) with graphite, against 66 K. Those figures count as 650 °C the 2 that didn't grow below that, and the 7 that didn't decompose (1 with graphite)."], "members": [{"member": "Ti(C6H6)2", "note": "Perhaps lower in rev-vdW-DF2, r²SCAN+rVV10 and optB88-vdW. The precursor's carbon has no sink in the model's main runs, so any that stays shuts the face, and limits the growth by assumption. A lack of deposition by the precursor alone, or a window's upper end, is therefore no sign that it's stable. In the other limit, if its carbon can also become graphite with no barrier, which may be too easy, the precursor alone first goes on depositing at 425 °C in rev-vdW-DF2. Only bare C atoms and chains become graphite, so any other fragments can jam the face, and delay that by over 100 K. Near or below the simulated amounts of C*, DFT's layers rebuild the face or react, so their saturation is unsure, and a real face may go on reacting.", "rev-vdW-DF2": 323.0, "r²SCAN+rVV10": 323.0, "optB88-vdW": 323.0}, {"member": "Ti(CH3)2Cp2", "note": "Perhaps lower in rev-vdW-DF2, r²SCAN+rVV10 and optB88-vdW. The precursor's carbon has no sink in the model's main runs, so any that stays shuts the face, and limits the growth by assumption. A lack of deposition by the precursor alone, or a window's upper end, is therefore no sign that it's stable. In the other limit, if its carbon can also become graphite with no barrier, which may be too easy, the precursor alone first goes on depositing at 475 °C in rev-vdW-DF2. Only bare C atoms and chains become graphite, so any other fragments can jam the face, and delay that by over 100 K.", "rev-vdW-DF2": 323.0, "r²SCAN+rVV10": 323.0, "optB88-vdW": 323.0}, {"member": "Ti(CH3)Cl3", "note": "Perhaps lower in rev-vdW-DF2, r²SCAN+rVV10 and optB88-vdW. The precursor's carbon has no sink in the model's main runs, so any that stays shuts the face, and limits the growth by assumption. A lack of deposition by the precursor alone, or a window's upper end, is therefore no sign that it's stable. In the other limit, if its carbon can also become graphite with no barrier, which may be too easy, the precursor alone first goes on depositing at 200 °C in rev-vdW-DF2. Only bare C atoms and chains become graphite, so any other fragments can jam the face, and delay that by over 100 K. Near or below the simulated amounts of C*, DFT's layers rebuild the face or react, so their saturation is unsure, and a real face may go on reacting.", "rev-vdW-DF2": 323.0, "r²SCAN+rVV10": 323.0, "optB88-vdW": 323.0}, {"member": "Ti(CH3CH(CH3)O)4", "note": "With shared crowding, 398 K. The precursor's carbon has no sink in the model's main runs, so any that stays shuts the face, and limits the growth by assumption. A lack of deposition by the precursor alone, or a window's upper end, is therefore no sign that it's stable. In the other limit, if its carbon can also become graphite with no barrier, which may be too easy, the precursor alone first goes on depositing at 650 °C in rev-vdW-DF2. Only bare C atoms and chains become graphite, so any other fragments can jam the face, and delay that by over 100 K. Near or below the simulated amounts of O*, DFT's layers rebuild the face or react, so their saturation is unsure, and a real face may go on reacting.", "rev-vdW-DF2": 373.0, "r²SCAN+rVV10": 398.0, "optB88-vdW": 398.0}, {"member": "Ti(N(CH3)2)2Cl2", "note": "With shared crowding, 398 K. Any metal from the precursor by itself grows at this compound face's rates, though it would soon cover the face, so such growth may be false. The precursor's carbon has no sink in the model's main runs, so any that stays shuts the face, and limits the growth by assumption. A lack of deposition by the precursor alone, or a window's upper end, is therefore no sign that it's stable. In the other limit, if its carbon can also become graphite with no barrier, which may be too easy, the precursor alone first goes on depositing at 225 °C in rev-vdW-DF2. Only bare C atoms and chains become graphite, so any other fragments can jam the face, and delay that by over 100 K. Near or below the simulated amounts of N*, DFT's layers rebuild the face or react, so their saturation is unsure, and a real face may go on reacting.", "rev-vdW-DF2": 373.0, "r²SCAN+rVV10": 423.0, "optB88-vdW": 423.0}, {"member": "Ti(N(CH3)2)3Cp", "note": "With shared crowding, 423 K. The precursor's carbon has no sink in the model's main runs, so any that stays shuts the face, and limits the growth by assumption. A lack of deposition by the precursor alone, or a window's upper end, is therefore no sign that it's stable. In the other limit, if its carbon can also become graphite with no barrier, which may be too easy, the precursor alone first goes on depositing at 575 °C in rev-vdW-DF2. Only bare C atoms and chains become graphite, so any other fragments can jam the face, and delay that by over 100 K.", "rev-vdW-DF2": 398.0, "r²SCAN+rVV10": 423.0, "optB88-vdW": 423.0}, {"member": "Ti(N(CH3)2)4", "note": "Perhaps lower in rev-vdW-DF2 and optB88-vdW. Any metal from the precursor by itself grows at this compound face's rates, though it would soon cover the face, so such growth may be false. The precursor's carbon has no sink in the model's main runs, so any that stays shuts the face, and limits the growth by assumption. A lack of deposition by the precursor alone, or a window's upper end, is therefore no sign that it's stable. In the other limit, if its carbon can also become graphite with no barrier, which may be too easy, the precursor alone first goes on depositing at 150 °C in rev-vdW-DF2. Only bare C atoms and chains become graphite, so any other fragments can jam the face, and delay that by over 100 K. Near or below the simulated amounts of N*, DFT's layers rebuild the face or react, so their saturation is unsure, and a real face may go on reacting.", "rev-vdW-DF2": 323.0, "r²SCAN+rVV10": 348.0, "optB88-vdW": 323.0}, {"member": "TiCpCl3", "note": "The precursor's carbon has no sink in the model's main runs, so any that stays shuts the face, and limits the growth by assumption. A lack of deposition by the precursor alone, or a window's upper end, is therefore no sign that it's stable. In the other limit, if its carbon can also become graphite with no barrier, which may be too easy, the precursor alone first goes on depositing at 475 °C in rev-vdW-DF2. Only bare C atoms and chains become graphite, so any other fragments can jam the face, and delay that by over 100 K.", "rev-vdW-DF2": 623.0, "r²SCAN+rVV10": 648.0}]}, {"quantity": "the lowest temperature at which the precursor by itself goes on depositing if its carbon can also become graphite with no barrier, in K", "methods_and_checks": ["Our own mean-field simulations of thermal ALD on one face of the film, every 25 °C from 50 to 650 °C, with rate constants from plane-wave DFT: rev-vdW-DF2's structures and vibrations, and each functional's single points. Doses are 10 Pa of the precursor for 2 s and 100 Pa of each co-reactant for 10 s. optB88-vdW is close kin to rev-vdW-DF2, and RPBE has no dispersion, which can give a molecule a false barrier to landing. The model has only the film's own surface and buries free carbon only where a quantity says so, so it can miss the decomposition that ends a real window. It assumes that by-products never return, so that an uphill cycle can run, that a dose of Si or B limits itself, and that just one layer of a compound film can react in a cycle, and mixes freely. It also assumes that H and a co-reactant's own species don't crowd the precursor's, though in DFT's layers they do. Many windows rest on that, so a note gives rev-vdW-DF2's value with shared crowding where it differs. Each cycle has its own list of steps, whose choice can change a carbon-bearing precursor's growth hundreds of times, and decide whether there is any. A full layer can jam, since a step's products need their whole size in it, which can give a false lack of growth. Growth can be very sensitive to those sizes: making one residue 7% smaller cut one cycle's a hundredfold, and giving fragments that differ only in H their own sizes, in place of one, moved some onsets by over 200 K, in several functionals alike. Growth counts as the film's where it's near its composition, the precursor doesn't go on depositing with its residues, and no one foreign solid stays favoured, with over one atom a nm² of its foreign elements on the face, through all the doses (in unlimited growth, the precursor's) of the last cycle, or of most of the last ones where they swing. One usually is after some dose, so a real film may be impure. Growth doesn't count as self-limited where a longer dose of the precursor, or of a co-reactant with Al or Zn, was found to raise the deposit steeply, to several layers. All four functionals put every checked deposition from a halide, a carbonyl or RuO4 too far uphill, by about half of its enthalpy's mean size, so a lack of growth, or etching, may be false even where they agree. This model missed our pass mark against published processes (70% of each outcome right, and temperatures within 50 K, better than guessing their median and 75% in order). So did an earlier version, whose cases guided its changes. It ran at its own doses, on flat faces, and is fitted to no case, but wasn't built blind to any. Growth counted, self-limited or not, at any temperature that the paper tried, unless one foreign solid stayed favoured. The figures are rev-vdW-DF2's. Its new cases are too few for a pass. Of 6 processes that grew the metal, it grew it in 3, but all of those are just old cases with one more dose. In 6 that grew an oxide or a nitride, it grew no metal, but nothing else either. For 7 precursors, its temperatures of decomposition were a mean 219 K from the published ones (42% of the absolute temperature; +162 K with its sign), or 120 K (23%; +40 K) if their carbon can become graphite, against 85 K for guessing their median. Many of the published ones are only upper bounds, and one is disputed. On the old cases, which are no test of the changes, it grew the metal in 19 of the 24 that did (RPBE in 4, and rev-vdW-DF2 in 2 if every adsorbate crowds every other), and wrongly in 3 of the 11 that didn't. It was off by 78 K (16%; +58 K) in 18 lowest reported temperatures of growth, against 47 K for guessing, and by 267 K (50%; +255 K) in 8 of decomposition, or 126 K (24%; +37 K) with graphite, against 86 K. Temperatures outside 50 to 650 °C count as those ends, and without graphite 9 of the 15 precursors didn't decompose below 650 °C. Most of the processes that grew the metal burn the ligands of Ru, Rh or Ir, and none confirms the model's growth from a chloride, or of a silicide or an aluminide. The model also missed our pass mark on published processes for Co, Cu, Ni, Pt, W and four nitrides, with no silicide or aluminide among them. They were listed beforehand, but the model was then changed after runs on closely related cycles, and a few weren't calculated. In rev-vdW-DF2 it grew the metal in 13 of 15 that did (7 if every adsorbate crowds every other, and 4 in RPBE), though two of those were only a Cu precursor's own decomposition. The count stayed at 13 until more of nitrogen's steps were added, which made it 14, but that came after these results had been seen, so the gain is no test. It grew the metal in just 2 of 12 more that had been set aside as poorer tests. It grew a conducting nitride in 2 of 10 that did, and only from 450 °C. Of 28 that gave an oxide, another nitride or nothing, it wrongly grew the conductor in 11 (4 with that crowding), and nothing in 14. With O₂ or O₃ as the only co-reactant, all 12 processes of Co, Cu, Ni and W really gave oxides, but it gave the metal in 7. It was off by a mean 122 K (23% of the absolute temperature; +89 K with its sign) in 11 lowest reported temperatures of growth, most of all on the nitrides, against 79 K for guessing their median. In 11 temperatures of decomposition, many only bounds and none on Cu or Ni, it was off by 264 K (51%; +264 K), or 135 K (26%; +84 K) with graphite, against 66 K. Those figures count as 650 °C the 2 that didn't grow below that, and the 7 that didn't decompose (1 with graphite)."], "members": [{"member": "Ti(C6H6)2", "note": "No temperature can be given in RPBE. The precursor's carbon has no sink in the model's main runs, so any that stays shuts the face, and limits the growth by assumption. A lack of deposition by the precursor alone, or a window's upper end, is therefore no sign that it's stable. In the other limit, if its carbon can also become graphite with no barrier, which may be too easy, the precursor alone first goes on depositing at 425 °C in rev-vdW-DF2. Only bare C atoms and chains become graphite, so any other fragments can jam the face, and delay that by over 100 K. Near or below the simulated amounts of C*, DFT's layers rebuild the face or react, so their saturation is unsure, and a real face may go on reacting.", "rev-vdW-DF2": 698.0, "r²SCAN+rVV10": 748.0, "optB88-vdW": 723.0}, {"member": "Ti(CH3)2Cp2", "note": "No temperature can be given in RPBE. The precursor's carbon has no sink in the model's main runs, so any that stays shuts the face, and limits the growth by assumption. A lack of deposition by the precursor alone, or a window's upper end, is therefore no sign that it's stable. In the other limit, if its carbon can also become graphite with no barrier, which may be too easy, the precursor alone first goes on depositing at 475 °C in rev-vdW-DF2. Only bare C atoms and chains become graphite, so any other fragments can jam the face, and delay that by over 100 K.", "rev-vdW-DF2": 748.0, "r²SCAN+rVV10": 748.0, "optB88-vdW": 723.0}, {"member": "Ti(CH3)Cl3", "note": "No temperature can be given in RPBE. The precursor's carbon has no sink in the model's main runs, so any that stays shuts the face, and limits the growth by assumption. A lack of deposition by the precursor alone, or a window's upper end, is therefore no sign that it's stable. In the other limit, if its carbon can also become graphite with no barrier, which may be too easy, the precursor alone first goes on depositing at 200 °C in rev-vdW-DF2. Only bare C atoms and chains become graphite, so any other fragments can jam the face, and delay that by over 100 K. Near or below the simulated amounts of C*, DFT's layers rebuild the face or react, so their saturation is unsure, and a real face may go on reacting.", "r²SCAN+rVV10": 523.0}, {"member": "Ti(CH3CH(CH3)O)4", "note": "No temperature can be given in r²SCAN+rVV10, optB88-vdW and RPBE. With shared crowding, none. The precursor's carbon has no sink in the model's main runs, so any that stays shuts the face, and limits the growth by assumption. A lack of deposition by the precursor alone, or a window's upper end, is therefore no sign that it's stable. In the other limit, if its carbon can also become graphite with no barrier, which may be too easy, the precursor alone first goes on depositing at 650 °C in rev-vdW-DF2. Only bare C atoms and chains become graphite, so any other fragments can jam the face, and delay that by over 100 K. Near or below the simulated amounts of O*, DFT's layers rebuild the face or react, so their saturation is unsure, and a real face may go on reacting."}, {"member": "Ti(N(CH3)2)2Cl2", "note": "No temperature can be given in RPBE. Any metal from the precursor by itself grows at this compound face's rates, though it would soon cover the face, so such growth may be false. The precursor's carbon has no sink in the model's main runs, so any that stays shuts the face, and limits the growth by assumption. A lack of deposition by the precursor alone, or a window's upper end, is therefore no sign that it's stable. In the other limit, if its carbon can also become graphite with no barrier, which may be too easy, the precursor alone first goes on depositing at 225 °C in rev-vdW-DF2. Only bare C atoms and chains become graphite, so any other fragments can jam the face, and delay that by over 100 K. Near or below the simulated amounts of N*, DFT's layers rebuild the face or react, so their saturation is unsure, and a real face may go on reacting.", "rev-vdW-DF2": 498.0, "r²SCAN+rVV10": 523.0, "optB88-vdW": 498.0}, {"member": "Ti(N(CH3)2)3Cp", "note": "No temperature can be given in RPBE. With shared crowding, none. The precursor's carbon has no sink in the model's main runs, so any that stays shuts the face, and limits the growth by assumption. A lack of deposition by the precursor alone, or a window's upper end, is therefore no sign that it's stable. In the other limit, if its carbon can also become graphite with no barrier, which may be too easy, the precursor alone first goes on depositing at 575 °C in rev-vdW-DF2. Only bare C atoms and chains become graphite, so any other fragments can jam the face, and delay that by over 100 K.", "rev-vdW-DF2": 848.0, "r²SCAN+rVV10": 773.0, "optB88-vdW": 723.0}, {"member": "Ti(N(CH3)2)4", "note": "No temperature can be given in RPBE. Any metal from the precursor by itself grows at this compound face's rates, though it would soon cover the face, so such growth may be false. The precursor's carbon has no sink in the model's main runs, so any that stays shuts the face, and limits the growth by assumption. A lack of deposition by the precursor alone, or a window's upper end, is therefore no sign that it's stable. In the other limit, if its carbon can also become graphite with no barrier, which may be too easy, the precursor alone first goes on depositing at 150 °C in rev-vdW-DF2. Only bare C atoms and chains become graphite, so any other fragments can jam the face, and delay that by over 100 K. Near or below the simulated amounts of N*, DFT's layers rebuild the face or react, so their saturation is unsure, and a real face may go on reacting.", "rev-vdW-DF2": 423.0, "r²SCAN+rVV10": 448.0, "optB88-vdW": 423.0}, {"member": "TiCpCl3", "note": "No temperature can be given in RPBE. The precursor's carbon has no sink in the model's main runs, so any that stays shuts the face, and limits the growth by assumption. A lack of deposition by the precursor alone, or a window's upper end, is therefore no sign that it's stable. In the other limit, if its carbon can also become graphite with no barrier, which may be too easy, the precursor alone first goes on depositing at 475 °C in rev-vdW-DF2. Only bare C atoms and chains become graphite, so any other fragments can jam the face, and delay that by over 100 K.", "rev-vdW-DF2": 748.0, "r²SCAN+rVV10": 773.0, "optB88-vdW": 723.0}]}, {"quantity": "the width of the film's window of self-limited growth up to 400 °C, in K (25 for each temperature in it)", "methods_and_checks": ["Our own mean-field simulations of thermal ALD on one face of the film, every 25 °C from 50 to 650 °C, with rate constants from plane-wave DFT: rev-vdW-DF2's structures and vibrations, and each functional's single points. Doses are 10 Pa of the precursor for 2 s and 100 Pa of each co-reactant for 10 s. optB88-vdW is close kin to rev-vdW-DF2, and RPBE has no dispersion, which can give a molecule a false barrier to landing. The model has only the film's own surface and buries free carbon only where a quantity says so, so it can miss the decomposition that ends a real window. It assumes that by-products never return, so that an uphill cycle can run, that a dose of Si or B limits itself, and that just one layer of a compound film can react in a cycle, and mixes freely. It also assumes that H and a co-reactant's own species don't crowd the precursor's, though in DFT's layers they do. Many windows rest on that, so a note gives rev-vdW-DF2's value with shared crowding where it differs. Each cycle has its own list of steps, whose choice can change a carbon-bearing precursor's growth hundreds of times, and decide whether there is any. A full layer can jam, since a step's products need their whole size in it, which can give a false lack of growth. Growth can be very sensitive to those sizes: making one residue 7% smaller cut one cycle's a hundredfold, and giving fragments that differ only in H their own sizes, in place of one, moved some onsets by over 200 K, in several functionals alike. Growth counts as the film's where it's near its composition, the precursor doesn't go on depositing with its residues, and no one foreign solid stays favoured, with over one atom a nm² of its foreign elements on the face, through all the doses (in unlimited growth, the precursor's) of the last cycle, or of most of the last ones where they swing. One usually is after some dose, so a real film may be impure. Growth doesn't count as self-limited where a longer dose of the precursor, or of a co-reactant with Al or Zn, was found to raise the deposit steeply, to several layers. All four functionals put every checked deposition from a halide, a carbonyl or RuO4 too far uphill, by about half of its enthalpy's mean size, so a lack of growth, or etching, may be false even where they agree. This model missed our pass mark against published processes (70% of each outcome right, and temperatures within 50 K, better than guessing their median and 75% in order). So did an earlier version, whose cases guided its changes. It ran at its own doses, on flat faces, and is fitted to no case, but wasn't built blind to any. Growth counted, self-limited or not, at any temperature that the paper tried, unless one foreign solid stayed favoured. The figures are rev-vdW-DF2's. Its new cases are too few for a pass. Of 6 processes that grew the metal, it grew it in 3, but all of those are just old cases with one more dose. In 6 that grew an oxide or a nitride, it grew no metal, but nothing else either. For 7 precursors, its temperatures of decomposition were a mean 219 K from the published ones (42% of the absolute temperature; +162 K with its sign), or 120 K (23%; +40 K) if their carbon can become graphite, against 85 K for guessing their median. Many of the published ones are only upper bounds, and one is disputed. On the old cases, which are no test of the changes, it grew the metal in 19 of the 24 that did (RPBE in 4, and rev-vdW-DF2 in 2 if every adsorbate crowds every other), and wrongly in 3 of the 11 that didn't. It was off by 78 K (16%; +58 K) in 18 lowest reported temperatures of growth, against 47 K for guessing, and by 267 K (50%; +255 K) in 8 of decomposition, or 126 K (24%; +37 K) with graphite, against 86 K. Temperatures outside 50 to 650 °C count as those ends, and without graphite 9 of the 15 precursors didn't decompose below 650 °C. Most of the processes that grew the metal burn the ligands of Ru, Rh or Ir, and none confirms the model's growth from a chloride, or of a silicide or an aluminide. The model also missed our pass mark on published processes for Co, Cu, Ni, Pt, W and four nitrides, with no silicide or aluminide among them. They were listed beforehand, but the model was then changed after runs on closely related cycles, and a few weren't calculated. In rev-vdW-DF2 it grew the metal in 13 of 15 that did (7 if every adsorbate crowds every other, and 4 in RPBE), though two of those were only a Cu precursor's own decomposition. The count stayed at 13 until more of nitrogen's steps were added, which made it 14, but that came after these results had been seen, so the gain is no test. It grew the metal in just 2 of 12 more that had been set aside as poorer tests. It grew a conducting nitride in 2 of 10 that did, and only from 450 °C. Of 28 that gave an oxide, another nitride or nothing, it wrongly grew the conductor in 11 (4 with that crowding), and nothing in 14. With O₂ or O₃ as the only co-reactant, all 12 processes of Co, Cu, Ni and W really gave oxides, but it gave the metal in 7. It was off by a mean 122 K (23% of the absolute temperature; +89 K with its sign) in 11 lowest reported temperatures of growth, most of all on the nitrides, against 79 K for guessing their median. In 11 temperatures of decomposition, many only bounds and none on Cu or Ni, it was off by 264 K (51%; +264 K), or 135 K (26%; +84 K) with graphite, against 66 K. Those figures count as 650 °C the 2 that didn't grow below that, and the 7 that didn't decompose (1 with graphite)."], "members": [{"member": "Ti(C6H6)2", "note": "The precursor's carbon has no sink in the model's main runs, so any that stays shuts the face, and limits the growth by assumption. A lack of deposition by the precursor alone, or a window's upper end, is therefore no sign that it's stable. In the other limit, if its carbon can also become graphite with no barrier, which may be too easy, the precursor alone first goes on depositing at 425 °C in rev-vdW-DF2. Only bare C atoms and chains become graphite, so any other fragments can jam the face, and delay that by over 100 K. In rev-vdW-DF2 at 100 to 400 °C a dose converts or removes nearly all of the main solid in the one layer within reach, so with a deeper reach it might go on. Near or below the simulated amounts of C*, Cl* and Si*, DFT's layers rebuild the face or react, so their saturation is unsure, and a real face may go on reacting.", "rev-vdW-DF2": 0.0, "r²SCAN+rVV10": 0.0, "optB88-vdW": 0.0, "RPBE": 0.0}, {"member": "Ti(CH3)2Cp2", "note": "The precursor's carbon has no sink in the model's main runs, so any that stays shuts the face, and limits the growth by assumption. A lack of deposition by the precursor alone, or a window's upper end, is therefore no sign that it's stable. In the other limit, if its carbon can also become graphite with no barrier, which may be too easy, the precursor alone first goes on depositing at 475 °C in rev-vdW-DF2. Only bare C atoms and chains become graphite, so any other fragments can jam the face, and delay that by over 100 K. In rev-vdW-DF2 at 100 to 400 °C a dose converts or removes nearly all of the main solid in the one layer within reach, so with a deeper reach it might go on. Near or below the simulated amounts of Cl* and Si*, DFT's layers rebuild the face or react, so their saturation is unsure, and a real face may go on reacting.", "rev-vdW-DF2": 0.0, "r²SCAN+rVV10": 0.0, "optB88-vdW": 0.0, "RPBE": 0.0}, {"member": "Ti(CH3)Cl3", "note": "The precursor's carbon has no sink in the model's main runs, so any that stays shuts the face, and limits the growth by assumption. A lack of deposition by the precursor alone, or a window's upper end, is therefore no sign that it's stable. In the other limit, if its carbon can also become graphite with no barrier, which may be too easy, the precursor alone first goes on depositing at 200 °C in rev-vdW-DF2. Only bare C atoms and chains become graphite, so any other fragments can jam the face, and delay that by over 100 K. TiCl3 leaves as fast as its vapour pressure in the model allows at 200 to 225 °C in r²SCAN+rVV10. That rate is an upper bound, and the pressure can be several powers of ten off, so any etching, onset or end of growth there is unsure. In rev-vdW-DF2 at 150 and 250 to 400 °C a dose converts or removes nearly all of the main solid in the one layer within reach, so with a deeper reach it might go on. Near or below the simulated amounts of C* and Si*, DFT's layers rebuild the face or react, so their saturation is unsure, and a real face may go on reacting.", "rev-vdW-DF2": 0.0, "r²SCAN+rVV10": 0.0, "optB88-vdW": 0.0, "RPBE": 0.0}, {"member": "Ti(CH3CH(CH3)O)4", "note": "The precursor's carbon has no sink in the model's main runs, so any that stays shuts the face, and limits the growth by assumption. A lack of deposition by the precursor alone, or a window's upper end, is therefore no sign that it's stable. In the other limit, if its carbon can also become graphite with no barrier, which may be too easy, the precursor alone first goes on depositing at 650 °C in rev-vdW-DF2. Only bare C atoms and chains become graphite, so any other fragments can jam the face, and delay that by over 100 K. In rev-vdW-DF2 at 125 to 400 °C a dose converts or removes nearly all of the main solid in the one layer within reach, so with a deeper reach it might go on. Near or below the simulated amounts of Cl*, O* and Si*, DFT's layers rebuild the face or react, so their saturation is unsure, and a real face may go on reacting.", "rev-vdW-DF2": 0.0, "r²SCAN+rVV10": 0.0, "optB88-vdW": 0.0, "RPBE": 0.0}, {"member": "Ti(N(CH3)2)2Cl2", "note": "Any metal from the precursor by itself grows at this compound face's rates, though it would soon cover the face, so such growth may be false. The precursor's carbon has no sink in the model's main runs, so any that stays shuts the face, and limits the growth by assumption. A lack of deposition by the precursor alone, or a window's upper end, is therefore no sign that it's stable. In the other limit, if its carbon can also become graphite with no barrier, which may be too easy, the precursor alone first goes on depositing at 225 °C in rev-vdW-DF2. Only bare C atoms and chains become graphite, so any other fragments can jam the face, and delay that by over 100 K. In rev-vdW-DF2 at 125 to 175 and 250 to 400 °C a dose converts or removes nearly all of the main solid in the one layer within reach, so with a deeper reach it might go on. Near or below the simulated amounts of N* and Si*, DFT's layers rebuild the face or react, so their saturation is unsure, and a real face may go on reacting.", "rev-vdW-DF2": 0.0, "r²SCAN+rVV10": 0.0, "optB88-vdW": 0.0, "RPBE": 0.0}, {"member": "Ti(N(CH3)2)3Cp", "note": "The precursor's carbon has no sink in the model's main runs, so any that stays shuts the face, and limits the growth by assumption. A lack of deposition by the precursor alone, or a window's upper end, is therefore no sign that it's stable. In the other limit, if its carbon can also become graphite with no barrier, which may be too easy, the precursor alone first goes on depositing at 575 °C in rev-vdW-DF2. Only bare C atoms and chains become graphite, so any other fragments can jam the face, and delay that by over 100 K. In rev-vdW-DF2 at 100 to 400 °C a dose converts or removes nearly all of the main solid in the one layer within reach, so with a deeper reach it might go on. Near or below the simulated amounts of Cl* and Si*, DFT's layers rebuild the face or react, so their saturation is unsure, and a real face may go on reacting.", "rev-vdW-DF2": 0.0, "r²SCAN+rVV10": 0.0, "optB88-vdW": 0.0, "RPBE": 0.0}, {"member": "Ti(N(CH3)2)4", "note": "Any metal from the precursor by itself grows at this compound face's rates, though it would soon cover the face, so such growth may be false. The precursor's carbon has no sink in the model's main runs, so any that stays shuts the face, and limits the growth by assumption. A lack of deposition by the precursor alone, or a window's upper end, is therefore no sign that it's stable. In the other limit, if its carbon can also become graphite with no barrier, which may be too easy, the precursor alone first goes on depositing at 150 °C in rev-vdW-DF2. Only bare C atoms and chains become graphite, so any other fragments can jam the face, and delay that by over 100 K. In rev-vdW-DF2 at 175 to 400 °C a dose converts or removes nearly all of the main solid in the one layer within reach, so with a deeper reach it might go on. Near or below the simulated amounts of Cl*, N* and Si*, DFT's layers rebuild the face or react, so their saturation is unsure, and a real face may go on reacting.", "rev-vdW-DF2": 0.0, "r²SCAN+rVV10": 0.0, "optB88-vdW": 0.0, "RPBE": 0.0}, {"member": "TiBr4", "note": "In rev-vdW-DF2 at 100 to 400 °C a dose converts or removes nearly all of the main solid in the one layer within reach, so with a deeper reach it might go on. Near or below the simulated amounts of Cl* and Si*, DFT's layers rebuild the face or react, so their saturation is unsure, and a real face may go on reacting.", "rev-vdW-DF2": 0.0, "r²SCAN+rVV10": 0.0, "optB88-vdW": 0.0, "RPBE": 0.0}, {"member": "TiCl4", "note": "In optB88-vdW the equations couldn't be integrated at some temperatures up to 400 °C, which count as giving no growth. In rev-vdW-DF2 at 50 to 125 and 250 to 400 °C a dose converts or removes nearly all of the main solid in the one layer within reach, so with a deeper reach it might go on. Near or below the simulated amounts of Cl* and Si*, DFT's layers rebuild the face or react, so their saturation is unsure, and a real face may go on reacting.", "rev-vdW-DF2": 0.0, "r²SCAN+rVV10": 0.0, "optB88-vdW": 0.0, "RPBE": 0.0}, {"member": "TiCpCl3", "note": "The precursor's carbon has no sink in the model's main runs, so any that stays shuts the face, and limits the growth by assumption. A lack of deposition by the precursor alone, or a window's upper end, is therefore no sign that it's stable. In the other limit, if its carbon can also become graphite with no barrier, which may be too easy, the precursor alone first goes on depositing at 475 °C in rev-vdW-DF2. Only bare C atoms and chains become graphite, so any other fragments can jam the face, and delay that by over 100 K. At 325 °C in r²SCAN+rVV10 the cycles don't settle, but swing, and their mean is given. Such swings need the model's uniform layer, and may not be real. In rev-vdW-DF2 at 50 to 125 and 250 to 400 °C a dose converts or removes nearly all of the main solid in the one layer within reach, so with a deeper reach it might go on. Near or below the simulated amounts of Si*, DFT's layers rebuild the face or react, so their saturation is unsure, and a real face may go on reacting.", "rev-vdW-DF2": 0.0, "r²SCAN+rVV10": 0.0, "optB88-vdW": 0.0, "RPBE": 0.0}, {"member": "TiF4", "note": "TiF3 leaves as fast as its vapour pressure in the model allows at 375 to 450 °C in r²SCAN+rVV10; 325 to 350 °C in optB88-vdW. That rate is an upper bound, and the pressure can be several powers of ten off, so any etching, onset or end of growth there is unsure. In rev-vdW-DF2 at 100 to 400 °C a dose converts or removes nearly all of the main solid in the one layer within reach, so with a deeper reach it might go on. Near or below the simulated amounts of Cl* and Si*, DFT's layers rebuild the face or react, so their saturation is unsure, and a real face may go on reacting.", "rev-vdW-DF2": 0.0, "optB88-vdW": 0.0, "RPBE": 0.0}, {"member": "TiI4", "note": "In rev-vdW-DF2 at 100 to 400 °C a dose converts or removes nearly all of the main solid in the one layer within reach, so with a deeper reach it might go on. Near or below the simulated amounts of Cl* and Si*, DFT's layers rebuild the face or react, so their saturation is unsure, and a real face may go on reacting.", "rev-vdW-DF2": 0.0, "r²SCAN+rVV10": 0.0, "optB88-vdW": 0.0, "RPBE": 0.0}]}]}